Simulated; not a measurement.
{"material": "R-3m RbYS₂(0001) on P-3m1 BaMg₂Bi₂(0001)", "family": "junctions of semiconductors and insulators", "design": {"substrate": "BaMg2Bi2", "film": "RbYS2", "fit": 1}, "method": "One abrupt interface between two stoichiometric slabs in vacuum, at 0 K, with the film strained to the substrate. Indices are on the axes of each space group's standard setting. Each crystal was relaxed beforehand in r²SCAN+rVV10 in VASP. The learned potential PET-MAD ranked its faces and endings, and with D3 chose the arrangement, and but for magnetic metals and some other magnets set the film's thinning and inner displacements and each slab's far face, which DFT holds as they are. r²SCAN+rVV10 in our DFT code (PAW, 480 eV, dipole correction) relaxed up to 6 Å on each side of the interface, and the same atoms of each slab alone, for up to three pairs of endings. The values are those of the pair with the highest work of separation less the cost of its two cuts, which is the potential's less what the bare slabs gain in DFT. Band edges are those of the unstrained bulk crystals in HSE06, plus any spin–orbit shift, lined up by the atoms' potentials in each slab's middle, and followed to the interface along any field there. The spin–orbit shifts of BaMg₂Bi₂ are HSE06's own, on that build. They're how far the whole zone's edges move, against the mean potential, when the coupling is turned on. The spin–orbit shifts of RbYS₂ are from r²SCAN in VASP. For RbYS₂, VASP's first run ended with a residual of over 0.02 in its density, so the shifts are a second's, which left the kinetic energy's density unmixed.", "check_against_measurements": {"summary": "The valence offsets were compared with published measurements on 103 pairs, whatever face was measured, and the conduction offsets on 40, many of them derived from measured gaps. They were 0.91 and 0.93 eV off (root mean square). Half of the valence offsets were within 0.38 eV, but 19 missed by over 1 eV, and the worst by 3.9 eV. Sorted afterwards, those with a face that is said to be made neutral by a partly filled plane, or with a warning of a field, did no better than predicting no change, and those with a gap of over 6 eV were about 1.2 eV off. The work and the dipole are unchecked. About a fifth of the library was added after this comparison: most of its magnets, ordered alloys and semimetals, every crystal of over 24 atoms, and those with Pr, Nd or a noble gas.", "properties": {"valence offset": {"bar": "missed, with a mean error in a change of 0.92 eV, against a bar of 0.35 and 1.76 for predicting no change", "least_change_taken_as_resolved": "0.95 eV"}, "conduction offset": {"bar": "missed, with a mean error in a change of 0.70 eV, against a bar of 0.35 and 1.42 for predicting no change", "least_change_taken_as_resolved": "0.95 eV"}}}, "known_limit": "Our DFT code often warns that a k-mesh, which is shifted off Γ, lacks the crystal's symmetry. For 107 bulk crystals with that warning, the HSE06 gaps were within 0.1 eV of VASP's. Its effect on the slabs is untested.", "warnings": ["Nothing tests how far the two crystals would react in time, or whether this interface could be grown. Other faces, endings or oxygen contents can give very different values."], "caution": "Some of these results are doubtful; see the notes after them.", "substrate": {"formula": "BaMg2Bi2", "space_group": "P-3m1", "lattice_lengths_A": [4.86, 4.86, 8.248], "face": "(0001)", "cells_in_the_ending": 1, "outer_planes_before_relaxing": "Mg, Bi at 0.9 Å", "on_the_relaxed_bare_face": "each element's outermost atom lies at a depth of 0.0 Å for Mg, 0.6 Å for Bi and 2.9 Å for Ba", "hse06_gap_eV": 0.49, "r2scan_rvv10_gap_without_spin_orbit_coupling_eV": 1.05, "spin_orbit_coupling_included": true, "bare_ionisation_energy_eV": 3.51, "bare_electron_affinity_eV": 3.02}, "film": {"formula": "RbYS2", "space_group": "R-3m", "lattice_lengths_A": [4.047, 4.047, 22.85], "face": "(0001)", "cells_in_the_ending": 2, "outer_planes_before_relaxing": "Rb, S₂ at 2.3 Å", "on_the_relaxed_bare_face": "each element's outermost atom lies at a depth of 0.0 Å for Rb, 1.9 Å for S and 3.3 Å for Y", "note": "The lattice lengths are the unstrained crystal's, and the bare levels the strained film's.", "hse06_gap_eV": 3.23, "r2scan_rvv10_gap_without_spin_orbit_coupling_eV": 2.65, "spin_orbit_coupling_included": true, "bare_ionisation_energy_eV": 2.58, "bare_electron_affinity_eV": -0.64}, "fit": "4 cells of RbYS₂(0001) on 3 of BaMg₂Bi₂(0001), with [11-20] along [1-100], in 61.4 Å² and 93 atoms; the film is strained by +4.0% and +4.0% in the plane and −2.7% along its normal", "values": {"valence_offset_eV": 0.05, "conduction_offset_eV": 2.79, "work_of_separation_J_per_m2": 0.17, "shortest_distance_across_A": 3.62, "interface_dipole_eV": -0.87, "alignment": "between types I and II, as the two valence edges are nearly level"}, "standard_errors": {}, "definitions": {"valence_offset_eV": "The film's valence edge less the substrate's.", "conduction_offset_eV": "The film's conduction edge less the substrate's.", "work_of_separation_J_per_m2": "The energy to part the interface into two relaxed slabs, with the film still strained.", "shortest_distance_across_A": "The shortest distance between an atom of the substrate and one of the film.", "interface_dipole_eV": "How far joining raises the film's levels against the substrate's, from where a common vacuum level puts them."}, "search": ["the learned potential PET-MAD, with D3's dispersion, relaxed 32 placings, and has a work of separation of 0.23 J/m² for this one", "BaMg₂Bi₂ ends, before relaxing and in one cell of its face, in Mg, Bi at 0.9 Å", "RbYS₂(0001) is made neutral by a partly filled outer plane, and ends, before relaxing and in 2 cells of its face, in Rb, S₂ at 2.3 Å"], "other_endings": [], "bonding": "shortest distance across 3.62 Å (Rb–Mg, the film's atom first); contacts within 1.17 times their covalent radii and 0.7 Å of both atoms' shortest: Rb–Mg 4.9 per nm² at 3.62–3.98 Å, Rb–Bi 3.3 per nm² at 3.78–4.16 Å", "structure": {"cell_A": [[0.0, 8.419, 0.0], [-7.291, -4.209, 0.0], [0.0, 0.0, 60.48]], "symbols": "Mg Bi Ba Bi Mg Mg Bi Ba Bi Mg Mg Bi Ba Bi Mg Mg Bi Ba Bi Mg Mg Bi Ba Bi Mg Mg Bi Ba Bi Mg Mg Bi Ba Bi Mg Mg Bi Ba Bi Mg Mg Bi Ba Bi Mg Rb S S Y Y S S Rb Rb S S Y Y S S Rb Rb S S Y Y S S Rb Rb S S Y Y S S Rb Rb S S Y Y S S Rb Rb S S Y Y S S Rb", "substrate_atoms": 45, "positions_from_the_learned_potential_A": [[-2.43, 1.41, 6.89], [-4.86, 2.81, 7.45], [-4.86, 0.0, 9.75], [-2.43, 1.4, 11.95], [-4.86, 2.81, 12.88], [-2.43, 1.4, 14.9], [-4.86, 2.81, 15.83], [-4.86, 0.0, 18.01], [-2.43, 1.4, 20.2], [-4.86, 2.81, 21.13], [-2.43, 1.4, 23.15], [-4.86, 2.81, 24.08], [-4.86, -0.01, 26.22], [-2.44, 1.39, 28.67], [-4.88, 2.83, 28.84], [-4.86, -2.8, 6.89], [-0.0, 2.81, 7.45], [-7.29, -4.21, 9.75], [-4.86, -2.81, 11.95], [0.0, 2.81, 12.88], [-4.86, -2.81, 14.9], [0.0, 2.81, 15.83], [0.0, 0.0, 18.01], [-4.86, -2.81, 20.2], [0.0, 2.81, 21.13], [-4.86, -2.81, 23.15], [0.0, 2.81, 24.08], [-0.03, 0.02, 26.22], [-4.88, -2.75, 28.56], [-0.05, 2.78, 29.29], [-0.0, 5.61, 6.89], [-2.43, -1.4, 7.45], [-2.43, 4.21, 9.75], [0.0, 5.61, 11.95], [-2.43, 7.02, 12.88], [0.0, 5.61, 14.9], [-2.43, 7.02, 15.83], [-2.43, 4.21, 18.01], [0.0, 5.61, 20.2], [-2.43, 7.02, 21.13], [0.0, 5.61, 23.15], [-2.43, 7.02, 24.08], [-2.4, 4.21, 26.24], [-7.27, 1.35, 28.64], [-2.38, 6.98, 29.11], [-4.41, 0.29, 53.59], [-2.03, 0.3, 51.56], [-5.64, 2.4, 51.6], [-6.9, 0.29, 50.2], [-3.21, 2.4, 50.14], [-4.47, 0.3, 48.75], [-0.78, 6.61, 48.75], [-5.66, 2.4, 46.48], [-2.01, 0.3, 46.48], [-3.23, 2.4, 44.19], [-6.87, 0.3, 44.19], [-0.8, 6.61, 42.77], [-4.44, 0.3, 42.77], [-5.66, 2.4, 41.36], [-2.01, 0.3, 41.36], [-6.87, 0.3, 39.07], [-3.23, 2.4, 39.07], [-4.43, 0.29, 36.85], [-0.82, 6.6, 36.85], [-1.99, 0.29, 35.36], [-5.69, 2.4, 35.43], [-6.87, 0.29, 34.03], [-3.25, 2.38, 34.02], [-4.51, 0.32, 31.94], [-4.41, 4.5, 53.59], [-2.03, 4.5, 51.56], [-5.64, -1.81, 51.6], [-6.9, -3.92, 50.2], [-3.21, -1.81, 50.14], [-4.47, 4.51, 48.75], [-0.78, 2.4, 48.75], [-5.66, -1.81, 46.48], [-2.01, 4.51, 46.48], [-3.23, -1.81, 44.19], [-6.87, -3.91, 44.19], [-0.8, 2.4, 42.77], [-4.44, 4.51, 42.77], [-5.66, -1.81, 41.36], [-2.01, 4.51, 41.36], [-6.87, -3.91, 39.07], [-3.23, -1.81, 39.07], [-4.43, 4.5, 36.85], [-0.82, 2.4, 36.85], [-1.99, 4.5, 35.37], [-5.69, -1.81, 35.42], [-6.86, -3.91, 34.04], [-3.24, -1.8, 33.99], [-4.43, 4.47, 32.05]], "relaxed_positions_A": [[-2.43, 1.41, 6.89], [-4.86, 2.81, 7.45], [-4.86, 0.0, 9.75], [-2.43, 1.4, 11.95], [-4.86, 2.81, 12.88], [-2.43, 1.4, 14.9], [-4.86, 2.81, 15.83], [-4.86, 0.0, 18.01], [-2.43, 1.4, 20.2], [-4.86, 2.81, 21.13], [-2.43, 1.4, 23.15], [-4.86, 2.81, 24.08], [-4.86, -0.01, 26.25], [-2.44, 1.38, 28.58], [-4.88, 2.82, 28.93], [-4.86, -2.8, 6.89], [-0.0, 2.81, 7.45], [-7.29, -4.21, 9.75], [-4.86, -2.81, 11.95], [0.0, 2.81, 12.88], [-4.86, -2.81, 14.9], [0.0, 2.81, 15.83], [0.0, 0.0, 18.01], [-4.86, -2.81, 20.2], [0.0, 2.81, 21.13], [-4.86, -2.81, 23.15], [0.0, 2.81, 24.08], [-0.02, 0.01, 26.26], [-4.86, -2.75, 28.55], [-0.05, 2.77, 29.34], [-0.0, 5.61, 6.89], [-2.43, -1.4, 7.45], [-2.43, 4.21, 9.75], [0.0, 5.61, 11.95], [-2.43, 7.02, 12.88], [0.0, 5.61, 14.9], [-2.43, 7.02, 15.83], [-2.43, 4.21, 18.01], [0.0, 5.61, 20.2], [-2.43, 7.02, 21.13], [0.0, 5.61, 23.15], [-2.43, 7.02, 24.08], [-2.41, 4.21, 26.26], [-7.28, 1.35, 28.56], [-2.35, 6.99, 29.24], [-4.42, 0.29, 53.64], [-2.04, 0.29, 51.61], [-5.64, 2.39, 51.65], [-6.91, 0.29, 50.26], [-3.21, 2.39, 50.19], [-4.47, 0.29, 48.81], [-0.78, 6.61, 48.81], [-5.66, 2.4, 46.53], [-2.02, 0.29, 46.53], [-3.23, 2.4, 44.24], [-6.88, 0.29, 44.24], [-0.8, 6.61, 42.83], [-4.45, 0.29, 42.83], [-5.66, 2.4, 41.41], [-2.02, 0.29, 41.41], [-6.88, 0.29, 39.12], [-3.23, 2.4, 39.12], [-4.44, 0.29, 36.83], [-0.82, 6.6, 36.83], [-1.98, 0.29, 35.39], [-5.69, 2.39, 35.45], [-6.88, 0.28, 34.02], [-3.24, 2.38, 34.02], [-4.51, 0.33, 32.02], [-4.42, 4.5, 53.64], [-2.04, 4.5, 51.61], [-5.64, -1.81, 51.65], [-6.91, -3.92, 50.26], [-3.21, -1.82, 50.19], [-4.47, 4.5, 48.81], [-0.78, 2.4, 48.81], [-5.66, -1.81, 46.53], [-2.02, 4.5, 46.53], [-3.23, -1.81, 44.24], [-6.88, -3.92, 44.24], [-0.8, 2.4, 42.83], [-4.45, 4.5, 42.83], [-5.66, -1.81, 41.41], [-2.02, 4.5, 41.41], [-6.88, -3.92, 39.12], [-3.23, -1.81, 39.12], [-4.43, 4.5, 36.82], [-0.82, 2.4, 36.83], [-1.98, 4.5, 35.39], [-5.69, -1.81, 35.44], [-6.87, -3.91, 34.03], [-3.23, -1.79, 33.97], [-4.44, 4.49, 32.12]], "largest_force_eV_per_A": 0.013}, "notes_on_the_results": {"warnings": ["In the slab of RbYS₂, the elements' potentials have shifted from the bulk's by amounts that differ by 0.48 eV, and their mean places its edges.", "RbYS₂'s bare levels, and so the dipole, are those of its partly filled plane, and may be far from a real surface's. So may the line-up, where the crystals hardly bond.", "The comparison with measurements had no search of the whole zone, and took every spin–orbit shift from r²SCAN, so it doesn't test how the edges of BaMg₂Bi₂ are found here."]}, "run_times": ["structure search with the learned potential PET-MAD and D3 (93 atoms): 92 s on 16 vCPUs (Intel Xeon).", "r²SCAN+rVV10 potentials and edges of a bulk crystal in our DFT code, 2 runs (4 to 5 atoms): 4 to 6 s each on 16 vCPUs (AMD EPYC, Intel Xeon).", "HSE06 band edges of a bulk crystal in our DFT code, 2 runs (4 to 5 atoms): 7 to 9 s each on 16 vCPUs (AMD EPYC).", "r²SCAN+rVV10 relaxation of a slab in our DFT code, 3 runs (45 to 93 atoms): 25 to 219 s each on 16 vCPUs (AMD EPYC).", "r²SCAN+rVV10 single point of a slab in our DFT code, 3 runs (45 to 93 atoms): 27 to 327 s each on 16 vCPUs (AMD EPYC, Intel Xeon).", "HSE06 band edges of BaMg₂Bi₂, at listed points and over the zone, in our DFT code (5 atoms): 14 s on 16 vCPUs (Intel Xeon).", "HSE06 band edges of BaMg₂Bi₂ over the zone, without and with spin–orbit coupling, each started from r²SCAN, in our DFT code (5 atoms): 392 s on 16 vCPUs (Intel Xeon).", "HSE06 band edges of RbYS₂, at listed points and over the zone, in our DFT code (4 atoms): 12 s on 16 vCPUs (AMD EPYC)."]}